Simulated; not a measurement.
{"material": "P6₃/mmc AuSn(10-10) on R3m MoS₂(0001)", "family": "metals on semiconductors and insulators", "design": {"substrate": "MoS2 R3m", "film": "AuSn", "fit": 1}, "method": "One abrupt interface between two stoichiometric slabs in vacuum, at 0 K, with the film strained to the substrate. Indices are on the axes of each space group's standard setting. Each crystal was relaxed beforehand in r²SCAN+rVV10 in VASP. The learned potential PET-MAD ranked its faces and endings, and with D3 chose the arrangement, and but for magnetic metals and some other magnets set the film's thinning and inner displacements and each slab's far face, which DFT holds as they are. r²SCAN+rVV10 in our DFT code (PAW, 480 eV, dipole correction) relaxed up to 6 Å on each side of the interface, and the same atoms of each slab alone, for up to three pairs of endings. The values are those of the pair with the highest work of separation less the cost of its two cuts, which is the potential's less what the bare slabs gain in DFT. Band edges are those of the unstrained bulk crystals in HSE06, plus any spin–orbit shift from r²SCAN in VASP, lined up by the atoms' potentials in each slab's middle, and followed to the interface along any field there.", "check_against_measurements": {"summary": "The barriers were compared with published measurements on 249 pairs, whatever face was measured and with a pair's two barriers related by its measured gap, and were 0.45 eV off for electrons and 0.53 for holes (root mean square), with the largest misses on wide gaps. Their differences between two substrates under one metal beat predicting none, though for electrons only narrowly without the gaps of over 5 eV, but those between two metals on one substrate didn't: they were 0.44 eV off against 0.38, though 70% of those measured at 0.2 eV or more had the right sign. The works were compared with those of 62 pairs, mostly from liquid drops on ceramics or glass and then raised by 28% (the median by which the solid metals' calculated surface energies exceed their liquids' measured surface tensions), and were 0.76 J/m² too high on average, most of all on nitrides, SiC and diamond, and their differences were worse than predicting none (1.04 against 0.54 J/m²). The dipole is unchecked. Where two metals' barriers were calculated to differ by 0.65 eV or more, the measured difference was typically a third of that, so a ranking of metals is the calculation's, and may not hold in real contacts. The 25 electron barriers that were calculated at 0.6 eV or less, with 1.5 eV or more for holes, were 0.5 eV too low on average. About a fifth of the library was added after this comparison: most of its magnets, ordered alloys and semimetals, every crystal of over 24 atoms, and those with Pr, Nd or a noble gas. Eleven electron barriers with those metals, seven of them Cr's, were then 0.77 eV off, or 0.43 without Cr on BN, which was 2.2 eV too low. Three more were stopped unfinished.", "properties": {"electron barrier": {"bar": "missed, with an error in a change of substrate of 0.63 eV, against a bar of 0.40 and 1.31 for predicting no change", "least_change_taken_as_resolved": "0.65 eV"}, "hole barrier": {"bar": "missed, with an error in a change of substrate of 0.80 eV, against a bar of 0.40 and 1.71 for predicting no change", "least_change_taken_as_resolved": "0.8 eV"}}, "failed": {"a barrier's change between two metals on one substrate": "an error of 0.44 eV, against a bar of 0.40 and 0.38 for predicting no change", "work of separation": "an error in a change of 1.04 J/m², against a bar of 0.45 and 0.54 for predicting no change"}}, "known_limit": "Against measurements of liquid metals on crystals with a gap, this method's works of separation did worse than predicting no change. They are those of ideal, clean faces, and can be many times the measured ones, above all on diamond, SiC and nitrides. Our DFT code often warns that a k-mesh, which is shifted off Γ, lacks the crystal's symmetry. For 107 bulk crystals with that warning, the HSE06 gaps were within 0.1 eV of VASP's. Its effect on the slabs is untested.", "warnings": ["Nothing tests how far the two crystals would react in time, or whether this interface could be grown. Other faces, endings or oxygen contents can give very different values."], "substrate": {"formula": "MoS2", "space_group": "R3m", "lattice_lengths_A": [3.178, 3.178, 18.608], "face": "(0001)", "cells_in_the_ending": 1, "outer_planes_before_relaxing": "S, Mo at 1.6 Å", "on_the_relaxed_bare_face": "each element's outermost atom lies at a depth of 0.0 Å for S and 1.6 Å for Mo", "hse06_gap_eV": 1.41, "r2scan_rvv10_gap_without_spin_orbit_coupling_eV": 1.02, "spin_orbit_coupling_included": true, "bare_ionisation_energy_eV": 5.74, "bare_electron_affinity_eV": 4.33}, "film": {"formula": "AuSn", "space_group": "P6_3/mmc", "lattice_lengths_A": [4.334, 4.334, 5.586], "face": "(10-10)", "cells_in_the_ending": 1, "outer_planes_before_relaxing": "Sn, Au₂ at 1.3 Å, Sn at 2.5 Å", "on_the_relaxed_bare_face": "each element's outermost atom lies at a depth of 0.0 Å for Sn and 1.2 Å for Au", "note": "The lattice lengths are the unstrained crystal's, and the bare levels the strained film's.", "bare_work_function_eV": 4.36}, "fit": "3 cells of AuSn(10-10) on 8 of MoS₂(0001), with [0001] along [10-10], in 70.0 Å² and 144 atoms; the film is strained by −1.5% and −2.2% in the plane and +2.5% along its normal", "values": {"electron_barrier_eV": 0.42, "hole_barrier_eV": 0.99, "work_of_separation_J_per_m2": 0.4, "shortest_distance_across_A": 2.83, "interface_dipole_eV": -0.38}, "standard_errors": {}, "definitions": {"electron_barrier_eV": "The substrate's conduction edge less the Fermi level.", "hole_barrier_eV": "The Fermi level less the substrate's valence edge.", "work_of_separation_J_per_m2": "The energy to part the interface into two relaxed slabs, with the film still strained.", "shortest_distance_across_A": "The shortest distance between an atom of the substrate and one of the film.", "interface_dipole_eV": "How far joining raises the film's levels against the substrate's, from where a common vacuum level puts them."}, "search": ["the learned potential PET-MAD, with D3's dispersion, relaxed 32 placings, and has a work of separation of 0.62 J/m² for this one", "MoS₂ ends, before relaxing and in one cell of its face, in S, Mo at 1.6 Å", "AuSn ends, before relaxing and in one cell of its face, in Sn, Au₂ at 1.3 Å, Sn at 2.5 Å"], "other_endings": [], "bonding": "shortest distance across 2.83 Å (Sn–S, the film's atom first); contacts within 1.17 times their covalent radii and 0.7 Å of both atoms' shortest: Sn–S 1.4 per nm² at 2.83 Å", "structure": {"cell_A": [[0.0, 5.504, 0.0], [-12.71, 0.0, 0.0], [0.0, 0.0, 51.2]], "symbols": "S Mo S S Mo S S Mo S S Mo S S Mo S S Mo S S Mo S S Mo S S Mo S S Mo S S Mo S S Mo S S Mo S S Mo S S Mo S S Mo S S Mo S S Mo S S Mo S S Mo S S Mo S S Mo S S Mo S S Mo S S Mo S S Mo S S Mo S S Mo S S Mo S S Mo S S Mo S S Mo S Sn Au Au Sn Sn Au Au Sn Sn Au Au Sn Sn Au Au Sn Sn Au Au Sn Sn Au Au Sn Sn Au Au Sn Sn Au Au Sn Sn Au Au Sn Sn Au Au Sn Sn Au Au Sn Sn Au Au Sn", "substrate_atoms": 96, "positions_from_the_learned_potential_A": [[-7.95, 0.93, 6.63], [-7.95, 2.76, 8.19], [-7.95, 0.93, 9.74], [-9.53, 0.0, 12.78], [-9.53, 1.83, 14.33], [-9.53, 0.0, 15.89], [-9.53, 1.83, 18.98], [-7.94, 0.92, 20.53], [-9.53, 1.83, 22.09], [-7.94, 0.9, 25.11], [-7.95, 2.74, 26.67], [-7.93, 0.9, 28.19], [-9.53, 3.68, 6.63], [-9.54, 0.01, 8.19], [-9.53, 3.68, 9.74], [-11.12, 2.75, 12.78], [-11.12, 4.59, 14.33], [-11.12, 2.75, 15.89], [-11.12, 4.59, 18.98], [-9.53, 3.67, 20.53], [-11.12, 4.59, 22.09], [-9.53, 3.66, 25.09], [-9.53, 5.47, 26.66], [-9.53, 3.65, 28.23], [-4.77, 0.93, 6.63], [-4.77, 2.76, 8.19], [-4.77, 0.93, 9.74], [-6.36, 0.0, 12.78], [-6.36, 1.83, 14.33], [-6.36, 0.0, 15.89], [-6.36, 1.83, 18.98], [-4.77, 0.92, 20.53], [-6.36, 1.83, 22.09], [-4.76, 0.9, 25.11], [-4.76, 2.73, 26.68], [-4.76, 0.9, 28.22], [-6.36, 3.68, 6.63], [-6.36, 0.01, 8.19], [-6.36, 3.68, 9.74], [-7.94, 2.75, 12.78], [-7.94, 4.59, 14.33], [-7.94, 2.75, 15.89], [-7.94, 4.59, 18.98], [-6.36, 3.67, 20.53], [-7.94, 4.59, 22.09], [-6.35, 3.65, 25.11], [-6.34, 5.48, 26.66], [-6.36, 3.65, 28.24], [-1.59, 0.93, 6.63], [-1.59, 2.76, 8.19], [-1.59, 0.93, 9.74], [-3.18, 0.0, 12.78], [-3.18, 1.83, 14.33], [-3.18, 0.0, 15.89], [-3.18, 1.83, 18.98], [-1.59, 0.92, 20.53], [-3.18, 1.83, 22.09], [-1.59, 0.9, 25.1], [-1.58, 2.74, 26.67], [-1.59, 0.9, 28.19], [-3.18, 3.68, 6.63], [-3.18, 0.01, 8.19], [-3.18, 3.68, 9.74], [-4.77, 2.75, 12.78], [-4.77, 4.59, 14.33], [-4.77, 2.75, 15.89], [-4.77, 4.59, 18.98], [-3.18, 3.67, 20.53], [-4.77, 4.59, 22.09], [-3.18, 3.64, 25.11], [-3.18, 5.48, 26.66], [-3.17, 3.64, 28.24], [-11.12, 0.93, 6.63], [-11.12, 2.76, 8.19], [-11.12, 0.93, 9.74], [-0.0, 0.0, 12.78], [-0.0, 1.83, 14.33], [-12.71, 0.0, 15.89], [-0.0, 1.83, 18.98], [-11.12, 0.92, 20.53], [-12.71, 1.83, 22.09], [-11.12, 0.9, 25.1], [-11.12, 2.75, 26.65], [-11.12, 0.91, 28.17], [-0.0, 3.68, 6.63], [-0.0, 0.01, 8.19], [-0.0, 3.68, 9.74], [-1.59, 2.75, 12.78], [-1.59, 4.59, 14.33], [-1.59, 2.75, 15.89], [-1.59, 4.59, 18.98], [-0.0, 3.67, 20.53], [-1.59, 4.59, 22.09], [-0.0, 3.65, 25.09], [-0.0, 5.47, 26.65], [-12.71, 3.65, 28.22], [-4.8, 4.2, 44.57], [-6.92, 2.82, 43.33], [-6.92, 0.09, 43.34], [-9.04, 1.45, 42.12], [-6.95, 4.21, 40.83], [-4.84, 2.83, 39.58], [-4.84, 0.08, 39.58], [-6.96, 1.46, 38.25], [-4.84, 4.21, 37.06], [-6.96, 2.84, 35.75], [-6.96, 0.07, 35.76], [-9.07, 1.47, 34.49], [-6.96, 4.22, 33.22], [-4.81, 2.84, 32.03], [-4.82, 0.05, 31.99], [-6.92, 1.47, 30.81], [-9.04, 4.2, 44.57], [-11.16, 2.82, 43.33], [-11.16, 0.09, 43.34], [-0.57, 1.45, 42.12], [-11.19, 4.21, 40.83], [-9.07, 2.83, 39.58], [-9.07, 0.08, 39.58], [-11.19, 1.46, 38.25], [-9.07, 4.21, 37.06], [-11.2, 2.83, 35.75], [-11.19, 0.07, 35.75], [-0.6, 1.47, 34.49], [-11.17, 4.19, 33.22], [-9.05, 2.86, 31.89], [-9.05, 0.07, 32.02], [-11.17, 1.39, 30.86], [-0.57, 4.2, 44.57], [-2.69, 2.82, 43.33], [-2.68, 0.09, 43.34], [-4.8, 1.45, 42.12], [-2.72, 4.21, 40.83], [-0.6, 2.83, 39.58], [-0.6, 0.08, 39.58], [-2.72, 1.46, 38.25], [-0.6, 4.21, 37.06], [-2.72, 2.84, 35.74], [-2.71, 0.07, 35.76], [-4.84, 1.44, 34.51], [-2.68, 4.22, 33.22], [-0.59, 2.86, 31.89], [-0.59, 0.07, 32.01], [-2.71, 1.47, 30.79]], "relaxed_positions_A": [[-7.95, 0.93, 6.63], [-7.95, 2.76, 8.19], [-7.95, 0.93, 9.74], [-9.53, 0.0, 12.78], [-9.53, 1.83, 14.33], [-9.53, 0.0, 15.89], [-9.53, 1.83, 18.98], [-7.94, 0.92, 20.53], [-9.53, 1.83, 22.09], [-7.93, 0.9, 25.1], [-7.94, 2.74, 26.66], [-7.94, 0.9, 28.2], [-9.53, 3.68, 6.63], [-9.54, 0.01, 8.19], [-9.53, 3.68, 9.74], [-11.12, 2.75, 12.78], [-11.12, 4.59, 14.33], [-11.12, 2.75, 15.89], [-11.12, 4.59, 18.98], [-9.53, 3.67, 20.53], [-11.12, 4.59, 22.09], [-9.52, 3.65, 25.09], [-9.52, 5.47, 26.64], [-9.53, 3.65, 28.22], [-4.77, 0.93, 6.63], [-4.77, 2.76, 8.19], [-4.77, 0.93, 9.74], [-6.36, 0.0, 12.78], [-6.36, 1.83, 14.33], [-6.36, 0.0, 15.89], [-6.36, 1.83, 18.98], [-4.77, 0.92, 20.53], [-6.36, 1.83, 22.09], [-4.76, 0.91, 25.12], [-4.76, 2.74, 26.68], [-4.76, 0.9, 28.23], [-6.36, 3.68, 6.63], [-6.36, 0.01, 8.19], [-6.36, 3.68, 9.74], [-7.94, 2.75, 12.78], [-7.94, 4.59, 14.33], [-7.94, 2.75, 15.89], [-7.94, 4.59, 18.98], [-6.36, 3.67, 20.53], [-7.94, 4.59, 22.09], [-6.34, 3.65, 25.12], [-6.35, 5.48, 26.66], [-6.36, 3.65, 28.24], [-1.59, 0.93, 6.63], [-1.59, 2.76, 8.19], [-1.59, 0.93, 9.74], [-3.18, 0.0, 12.78], [-3.18, 1.83, 14.33], [-3.18, 0.0, 15.89], [-3.18, 1.83, 18.98], [-1.59, 0.92, 20.53], [-3.18, 1.83, 22.09], [-1.59, 0.9, 25.11], [-1.58, 2.74, 26.66], [-1.58, 0.9, 28.21], [-3.18, 3.68, 6.63], [-3.18, 0.01, 8.19], [-3.18, 3.68, 9.74], [-4.77, 2.75, 12.78], [-4.77, 4.59, 14.33], [-4.77, 2.75, 15.89], [-4.77, 4.59, 18.98], [-3.18, 3.67, 20.53], [-4.77, 4.59, 22.09], [-3.18, 3.65, 25.12], [-3.18, 5.49, 26.67], [-3.17, 3.65, 28.24], [-11.12, 0.93, 6.63], [-11.12, 2.76, 8.19], [-11.12, 0.93, 9.74], [0.0, 0.0, 12.78], [0.0, 1.83, 14.33], [-12.71, 0.0, 15.89], [0.0, 1.83, 18.98], [-11.12, 0.92, 20.53], [-12.71, 1.83, 22.09], [-11.12, 0.89, 25.09], [-11.12, 2.74, 26.64], [-11.12, 0.89, 28.18], [-0.0, 3.68, 6.63], [-0.0, 0.01, 8.19], [-0.0, 3.68, 9.74], [-1.59, 2.75, 12.78], [-1.59, 4.59, 14.33], [-1.59, 2.75, 15.89], [-1.59, 4.59, 18.98], [0.0, 3.67, 20.53], [-1.59, 4.59, 22.09], [-0.0, 3.65, 25.09], [0.0, 5.48, 26.64], [-12.7, 3.65, 28.22], [-4.79, 4.21, 44.65], [-6.91, 2.82, 43.41], [-6.91, 0.09, 43.42], [-9.03, 1.46, 42.2], [-6.95, 4.21, 40.92], [-4.83, 2.83, 39.66], [-4.83, 0.08, 39.66], [-6.95, 1.46, 38.33], [-4.83, 4.21, 37.15], [-6.95, 2.84, 35.83], [-6.96, 0.08, 35.84], [-9.07, 1.48, 34.52], [-6.95, 4.23, 33.31], [-4.82, 2.86, 32.11], [-4.82, 0.06, 32.07], [-6.92, 1.47, 30.91], [-9.03, 4.21, 44.65], [-11.15, 2.82, 43.41], [-11.15, 0.09, 43.42], [-0.56, 1.46, 42.2], [-11.18, 4.21, 40.92], [-9.07, 2.83, 39.66], [-9.07, 0.08, 39.66], [-11.18, 1.46, 38.33], [-9.07, 4.21, 37.15], [-11.18, 2.84, 35.85], [-11.18, 0.08, 35.82], [-0.59, 1.47, 34.53], [-11.18, 4.2, 33.3], [-9.03, 2.86, 32.02], [-9.06, 0.07, 32.07], [-11.18, 1.47, 30.95], [-0.56, 4.21, 44.65], [-2.68, 2.82, 43.41], [-2.68, 0.09, 43.42], [-4.8, 1.46, 42.2], [-2.71, 4.21, 40.92], [-0.59, 2.83, 39.66], [-0.59, 0.08, 39.66], [-2.71, 1.46, 38.33], [-0.59, 4.21, 37.15], [-2.71, 2.84, 35.83], [-2.7, 0.08, 35.84], [-4.83, 1.44, 34.55], [-2.7, 4.24, 33.32], [-0.62, 2.86, 32.03], [-0.58, 0.07, 32.07], [-2.72, 1.47, 30.9]], "largest_force_eV_per_A": 0.059}, "run_times": ["structure search with the learned potential PET-MAD and D3 (144 atoms): 185 s on 16 vCPUs (AMD EPYC).", "r²SCAN+rVV10 potentials and edges of a bulk crystal in our DFT code (3 atoms): 9 s on 16 vCPUs (AMD EPYC).", "HSE06 band edges of a bulk crystal in our DFT code (3 atoms): 17 s on 16 vCPUs (AMD EPYC).", "r²SCAN+rVV10 relaxation of a slab in our DFT code, 3 runs (48 to 144 atoms): 65 to 411 s each on 16 vCPUs (AMD EPYC).", "r²SCAN+rVV10 single point of a slab in our DFT code (144 atoms): 395 s on 60 vCPUs (AMD EPYC).", "r²SCAN+rVV10 single point of a slab in our DFT code, 2 runs (48 to 96 atoms): 72 to 100 s each on 16 vCPUs (AMD EPYC)."]}